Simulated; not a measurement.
{"material": "P-3m1 Sb₂Te(0001) on P-3m1 SnS₂(0001)", "family": "metals on semiconductors and insulators", "design": {"substrate": "SnS2", "film": "Sb2Te", "fit": 1}, "method": "One abrupt interface between two stoichiometric slabs in vacuum, at 0 K, with the film strained to the substrate. Indices are on the axes of each space group's standard setting. Each crystal was relaxed beforehand in r²SCAN+rVV10 in VASP. The learned potential PET-MAD ranked its faces and endings, and with D3 chose the arrangement, and but for magnetic metals and some other magnets set the film's thinning and inner displacements and each slab's far face, which DFT holds as they are. r²SCAN+rVV10 in our DFT code (PAW, 480 eV, dipole correction) relaxed up to 6 Å on each side of the interface, and the same atoms of each slab alone, for up to three pairs of endings. The values are those of the pair with the highest work of separation less the cost of its two cuts, which is the potential's less what the bare slabs gain in DFT. Band edges are those of the unstrained bulk crystals in HSE06, plus any spin–orbit shift from r²SCAN in VASP, lined up by the atoms' potentials in each slab's middle, and followed to the interface along any field there.", "check_against_measurements": {"summary": "The barriers were compared with published measurements on 249 pairs, whatever face was measured and with a pair's two barriers related by its measured gap, and were 0.45 eV off for electrons and 0.53 for holes (root mean square), with the largest misses on wide gaps. Their differences between two substrates under one metal beat predicting none, though for electrons only narrowly without the gaps of over 5 eV, but those between two metals on one substrate didn't: they were 0.44 eV off against 0.38, though 70% of those measured at 0.2 eV or more had the right sign. The works were compared with those of 62 pairs, mostly from liquid drops on ceramics or glass and then raised by 28% (the median by which the solid metals' calculated surface energies exceed their liquids' measured surface tensions), and were 0.76 J/m² too high on average, most of all on nitrides, SiC and diamond, and their differences were worse than predicting none (1.04 against 0.54 J/m²). The dipole is unchecked. Where two metals' barriers were calculated to differ by 0.65 eV or more, the measured difference was typically a third of that, so a ranking of metals is the calculation's, and may not hold in real contacts. The 25 electron barriers that were calculated at 0.6 eV or less, with 1.5 eV or more for holes, were 0.5 eV too low on average. About a fifth of the library was added after this comparison: most of its magnets, ordered alloys and semimetals, every crystal of over 24 atoms, and those with Pr, Nd or a noble gas. Eleven electron barriers with those metals, seven of them Cr's, were then 0.77 eV off, or 0.43 without Cr on BN, which was 2.2 eV too low. Three more were stopped unfinished.", "properties": {"electron barrier": {"bar": "missed, with an error in a change of substrate of 0.63 eV, against a bar of 0.40 and 1.31 for predicting no change", "least_change_taken_as_resolved": "0.65 eV"}, "hole barrier": {"bar": "missed, with an error in a change of substrate of 0.80 eV, against a bar of 0.40 and 1.71 for predicting no change", "least_change_taken_as_resolved": "0.8 eV"}}, "failed": {"a barrier's change between two metals on one substrate": "an error of 0.44 eV, against a bar of 0.40 and 0.38 for predicting no change", "work of separation": "an error in a change of 1.04 J/m², against a bar of 0.45 and 0.54 for predicting no change"}}, "known_limit": "Against measurements of liquid metals on crystals with a gap, this method's works of separation did worse than predicting no change. They are those of ideal, clean faces, and can be many times the measured ones, above all on diamond, SiC and nitrides.", "warnings": ["Nothing tests how far the two crystals would react in time, or whether this interface could be grown. Other faces, endings or oxygen contents can give very different values."], "caution": "Some of these results are doubtful; see the notes after them.", "substrate": {"formula": "SnS2", "space_group": "P-3m1", "lattice_lengths_A": [3.664, 3.664, 5.928], "face": "(0001)", "cells_in_the_ending": 1, "outer_planes_before_relaxing": "S, Sn at 1.5 Å, S at 2.9 Å", "on_the_relaxed_bare_face": "each element's outermost atom lies at a depth of 0.0 Å for S and 1.5 Å for Sn", "hse06_gap_eV": 2.28, "r2scan_rvv10_gap_without_spin_orbit_coupling_eV": 1.69, "spin_orbit_coupling_included": true, "bare_ionisation_energy_eV": 7.31, "bare_electron_affinity_eV": 5.03}, "film": {"formula": "Sb2Te", "space_group": "P-3m1", "lattice_lengths_A": [4.316, 4.316, 17.768], "face": "(0001)", "cells_in_the_ending": 1, "outer_planes_before_relaxing": "Te, Sb at 1.7 Å", "on_the_relaxed_bare_face": "each element's outermost atom lies at a depth of 0.0 Å for Te and 1.7 Å for Sb", "note": "The lattice lengths are the unstrained crystal's, and the bare levels the strained film's.", "bare_work_function_eV": 4.13}, "fit": "3 cells of Sb₂Te(0001) on 4 of SnS₂(0001), with [01-10] along [11-20], in 46.5 Å² and 75 atoms; the film is strained by −2.0% and −2.0% in the plane and +3.3% along its normal", "values": {"electron_barrier_eV": 0.25, "hole_barrier_eV": 2.04, "work_of_separation_J_per_m2": 0.26, "shortest_distance_across_A": 3.56, "interface_dipole_eV": -1.15}, "standard_errors": {"electron_barrier_eV": 0.2, "hole_barrier_eV": 0.2, "interface_dipole_eV": 0.2, "shortest_distance_across_A": 0.06}, "definitions": {"electron_barrier_eV": "The substrate's conduction edge less the Fermi level.", "hole_barrier_eV": "The Fermi level less the substrate's valence edge.", "work_of_separation_J_per_m2": "The energy to part the interface into two relaxed slabs, with the film still strained.", "shortest_distance_across_A": "The shortest distance between an atom of the substrate and one of the film.", "interface_dipole_eV": "How far joining raises the film's levels against the substrate's, from where a common vacuum level puts them.", "standard_errors": "Rough allowances for tied endings, a field in a slab, charge in r²SCAN's bands or a semimetal's gap on the k-mesh. They aren't statistical, and leave out the method's own error."}, "search": ["the learned potential PET-MAD, with D3's dispersion, relaxed 32 placings of 2 pairs of endings, and has a work of separation of 0.31 J/m² for this one", "SnS₂ ends, before relaxing and in one cell of its face, in S, Sn at 1.5 Å, S at 2.9 Å", "Sb₂Te ends, before relaxing and in one cell of its face, in Te, Sb at 1.7 Å"], "other_endings": ["in the same DFT with Sb₂Te ending in Sb, Sb at 1.5 Å, which ranks 0.00 J/m² behind: electron barrier 0.24 eV, hole barrier 2.04 eV, dipole −1.16 eV and work of separation 0.27 J/m², with a bare work function of 4.11 eV for Sb₂Te and Sb–S nearest across (its joined cell's furthest atom, of Sb, moved 0.13 Å; less sure, for charge in r²SCAN's own bands)", "another pair of endings ties with the first, in this ranking or in the potential's alone, so its values could have come first"], "bonding": "shortest distance across 3.56 Å (Te–S, the film's atom first); contacts within 1.17 times their covalent radii and 0.7 Å of both atoms' shortest: none", "structure": {"cell_A": [[7.328, 0.0, 0.0], [-3.664, 6.346, 0.0], [0.0, 0.0, 53.76]], "symbols": "S Sn S S Sn S S Sn S S Sn S S Sn S S Sn S S Sn S S Sn S S Sn S S Sn S S Sn S S Sn S S Sn S S Sn S S Sn S S Sn S Sb Sb Sb Sb Te Sb Te Sb Te Sb Sb Sb Sb Te Sb Te Sb Te Sb Sb Sb Sb Te Sb Te Sb Te", "substrate_atoms": 48, "positions_from_the_learned_potential_A": [[1.83, 1.06, 7.1], [0.0, 0.0, 8.56], [-0.0, 2.12, 10.02], [1.83, 1.06, 13.02], [0.0, 0.0, 14.48], [0.0, 2.12, 15.95], [1.83, 1.06, 18.95], [0.0, 0.0, 20.41], [0.0, 2.12, 21.88], [1.84, 1.05, 24.86], [-3.66, 6.33, 26.31], [-0.02, 2.08, 27.78], [0.0, 4.23, 7.1], [-1.83, 3.18, 8.56], [-1.83, 5.29, 10.02], [0.0, 4.23, 13.02], [-1.83, 3.17, 14.48], [-1.83, 5.29, 15.95], [0.0, 4.23, 18.95], [-1.83, 3.17, 20.41], [-1.83, 5.29, 21.88], [0.01, 4.22, 24.86], [-1.83, 3.17, 26.3], [-1.8, 5.28, 27.78], [5.5, 1.06, 7.1], [3.67, 0.0, 8.56], [3.66, 2.12, 10.02], [5.5, 1.06, 13.02], [3.66, 0.0, 14.48], [3.66, 2.12, 15.95], [5.5, 1.06, 18.95], [3.66, 0.0, 20.41], [3.66, 2.12, 21.88], [5.5, 1.05, 24.86], [0.01, 6.35, 26.32], [3.66, 2.13, 27.79], [3.67, 4.23, 7.1], [1.83, 3.18, 8.56], [1.83, 5.29, 10.02], [3.66, 4.23, 13.02], [1.83, 3.17, 14.48], [1.83, 5.29, 15.95], [3.66, 4.23, 18.95], [1.83, 3.17, 20.41], [1.83, 5.29, 21.88], [3.67, 4.23, 24.86], [1.83, 3.17, 26.32], [1.84, 5.28, 27.81], [3.19, 2.98, 46.66], [1.97, 0.87, 45.11], [0.74, 2.98, 42.76], [3.19, 2.98, 41.2], [1.97, 0.86, 38.52], [0.75, 2.98, 36.79], [3.2, 2.97, 34.84], [1.98, 0.87, 32.8], [0.78, 3.02, 31.11], [-0.47, 5.1, 46.66], [-1.7, 2.98, 45.11], [-2.92, 5.1, 42.76], [-0.48, 5.1, 41.2], [-1.7, 2.98, 38.52], [-2.92, 5.1, 36.79], [-0.49, 5.1, 34.84], [-1.69, 2.98, 32.8], [4.37, 5.09, 31.11], [-0.47, 0.87, 46.66], [1.97, 5.1, 45.11], [4.41, 0.87, 42.76], [-0.48, 0.87, 41.2], [1.97, 5.1, 38.52], [4.41, 0.86, 36.79], [-0.47, 0.88, 34.84], [1.97, 5.1, 32.83], [4.43, 0.84, 31.1]], "relaxed_positions_A": [[1.83, 1.06, 7.1], [0.0, 0.0, 8.56], [-0.0, 2.12, 10.02], [1.83, 1.06, 13.02], [0.0, 0.0, 14.48], [0.0, 2.12, 15.95], [1.83, 1.06, 18.95], [0.0, 0.0, 20.41], [0.0, 2.12, 21.88], [1.84, 1.06, 24.86], [-3.66, 6.34, 26.31], [-0.01, 2.09, 27.79], [0.0, 4.23, 7.1], [-1.83, 3.18, 8.56], [-1.83, 5.29, 10.02], [0.0, 4.23, 13.02], [-1.83, 3.17, 14.48], [-1.83, 5.29, 15.95], [0.0, 4.23, 18.95], [-1.83, 3.17, 20.41], [-1.83, 5.29, 21.88], [0.01, 4.23, 24.86], [-1.83, 3.17, 26.3], [-1.8, 5.28, 27.78], [5.5, 1.06, 7.1], [3.67, 0.0, 8.56], [3.66, 2.12, 10.02], [5.5, 1.06, 13.02], [3.66, 0.0, 14.48], [3.66, 2.12, 15.95], [5.5, 1.06, 18.95], [3.66, 0.0, 20.41], [3.66, 2.12, 21.88], [5.49, 1.05, 24.85], [0.01, 6.34, 26.32], [3.67, 2.13, 27.79], [3.67, 4.23, 7.1], [1.83, 3.18, 8.56], [1.83, 5.29, 10.02], [3.66, 4.23, 13.02], [1.83, 3.17, 14.48], [1.83, 5.29, 15.95], [3.66, 4.23, 18.95], [1.83, 3.17, 20.41], [1.83, 5.29, 21.88], [3.66, 4.23, 24.86], [1.83, 3.17, 26.32], [1.84, 5.28, 27.81], [3.19, 2.98, 46.71], [1.97, 0.87, 45.16], [0.75, 2.98, 42.81], [3.19, 2.99, 41.25], [1.97, 0.87, 38.57], [0.75, 2.98, 36.84], [3.2, 2.97, 34.86], [1.97, 0.87, 32.83], [0.77, 3.01, 31.14], [-0.47, 5.1, 46.71], [-1.7, 2.99, 45.16], [-2.92, 5.1, 42.81], [-0.47, 5.1, 41.25], [-1.7, 2.98, 38.57], [-2.92, 5.1, 36.84], [-0.49, 5.1, 34.87], [-1.7, 2.98, 32.83], [4.37, 5.09, 31.14], [-0.47, 0.87, 46.71], [1.97, 5.1, 45.16], [4.41, 0.87, 42.81], [-0.47, 0.87, 41.25], [1.97, 5.1, 38.57], [4.41, 0.87, 36.84], [-0.47, 0.88, 34.87], [1.97, 5.1, 32.85], [4.43, 0.84, 31.13]], "largest_force_eV_per_A": 0.024}, "notes_on_the_results": {"warnings": ["The Fermi level has reached r²SCAN's own conduction band, whose carriers hold it back, so the barriers are less sure. The edges are read just behind the relaxed atoms.", "Sb₂Te has few states at its Fermi level, which its faces, strain or doping can therefore move, and it's calculated without spin–orbit coupling. On this k-mesh its slab shows a gap of 0.15 eV, within which that level is unsure, and the standard errors allow half of it."]}, "run_times": ["structure search with the learned potential PET-MAD and D3 (75 atoms): 112 s on 16 vCPUs (AMD EPYC).", "r²SCAN+rVV10 potentials and edges of a bulk crystal in our DFT code (3 atoms): 4 s on 16 vCPUs (AMD EPYC).", "HSE06 band edges of a bulk crystal in our DFT code (3 atoms): 7 s on 16 vCPUs (Intel Xeon).", "r²SCAN+rVV10 relaxation of a slab in our DFT code, 5 runs (27 to 75 atoms): 31 to 298 s each on 16 vCPUs (AMD EPYC, Intel Xeon).", "r²SCAN+rVV10 single point of a slab in our DFT code, 2 runs (75 atoms): 235 to 263 s each on 60 vCPUs (AMD EPYC).", "r²SCAN+rVV10 single point of a slab in our DFT code, 3 runs (27 to 48 atoms): 115 to 299 s each on 16 vCPUs (AMD EPYC, Intel Xeon)."]}